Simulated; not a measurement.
{"subject": "Segregation of Hf to the Σ9 (114)[1-10] symmetric tilt boundary of Mo (bcc)", "series": ["Guests at the Σ9 (114)[1-10] symmetric tilt boundary of Mo (bcc), in which the guest changes", "Hf at the grain boundaries of Mo (bcc), in which the boundary changes", "Hf at the Σ9 (114)[1-10] symmetric tilt boundary of bcc metals, in which the host changes"], "method": "Plane-wave PAW r²SCAN, at a cutoff of 450 eV, with no spin–orbit coupling, zero-point energy or entropy. The periodic cell has 144 sites and one guest for every 0.84 nm² of the boundary, 8.9 Å from its images. Its size is fixed, and its second boundary, whose atoms are held, is 13.6 Å away. The learned potential PET-MAD proposed forms at the boundary from 25 starts. r²SCAN relaxed 7 of those forms, mostly the likeliest to be lowest. The perfect crystal, in a cell of 128 sites, was searched likewise. The starts had the guest both on sites and in holes, and an atom that it replaces goes to the perfect crystal. A guest beside a vacancy wasn't tried, and a large one may lie lower there. Relaxations ran to 0.015 eV/Å, looser than the program's default, on 5 k-points with a Gaussian smearing of 0.25 eV. Each energy is a single point on 24 k-points, at a smearing of 0.15 eV, with a search for lower electronic states, extrapolated to no smearing. In those the program solves a few k-points and interpolates to the rest, which isn't its default, and the search's trials take a coarser mesh. The other cells' meshes are about as dense. The other methods are such single points on r²SCAN's lowest structures, scaled to their own volume of Mo: PBEsol (300 eV, lengths × 0.9932) and RPBE (300 eV, lengths × 1.008). Neighbours are an element's atoms up to 1.25 times as far as its nearest. A segregation energy is a form's energy less that of the guest's lowest form in the perfect crystal, so a negative one means that the boundary binds it. Whether the guest would dissolve or precipitate isn't tested.", "known_errors": "In our tests on 14 cases in metals, twice the area moved the lowest segregation energy by 0.04 eV on average (6% of the mean size, and at most 0.20 eV), and the change in the work of separation by 0.05 eV on average (5% of the mean size, and at most 0.39 eV). Harder searches on other potentials found a form over 0.05 eV lower, in the bulk or at the boundary, in none of 40 random cases, and on the faces in 1 of 40.", "lab_check": "This sort missed its lab check, of segregation energies in metals. Differences between guests' enthalpies in one metal were off by 0.43 eV, or 139% of their measured size. The median of three of our higher-energy boundaries stood for a polycrystal. Ours is the lowest site's energy at 0 K, while a measurement is made hot, and averages over many sites.", "clean_boundary": {"method": "r²SCAN", "crystal": "bcc", "sigma": 9, "disorientation_deg": 38.94, "energy_J_m2": 2.092, "excess_volume_A": 0.28, "work_of_separation_J_m2": 4.62, "roomiest_hole_radius_A": 2.16, "roomiest_hole_radius_in_the_bulk_A": 1.76, "repeat_in_coincidence_cells": 1, "found_by": "A search of 4,079 trials on interatomic potentials, ranked by the learned PET-MAD, varied the grains' slide, the boundary's number of atoms and its repeat, at the crystal's composition. r²SCAN relaxed the lowest candidates, and this is the lowest of those that ended soundly, or the simplest that ties with it."}, "in_the_perfect_crystal": [{"form": "in place of Mo", "r²SCAN": {"site_without_the_guest": {"neighbours": "14 Mo at a mean 2.91 Å", "Voronoi_volume_A3": 15.6}, "guest_to_neighbours_A": {"Mo": [2.78, 2.78, 2.78, 2.78, 2.78, 2.78, 2.78, 2.78, 3.16, 3.16, 3.16, 3.16, 3.16, 3.16]}, "guest_Voronoi_volume_A3": 16.3, "largest_move_of_the_host_A": 0.05, "guest_Bader_charge_e": 1.18}}], "at_the_boundary": [{"form": "in place of Mo, 0.3 Å from the plane (the roomiest site)", "such_places_per_nm2": 4.75, "r²SCAN": {"site_without_the_guest": {"neighbours": "12 Mo at a mean 3.05 Å", "Voronoi_volume_A3": 19.3}, "guest_to_neighbours_A": {"Mo": [2.8, 2.98, 3.05, 3.07, 3.07, 3.09, 3.09, 3.09, 3.1, 3.14, 3.17, 3.32, 3.32, 3.35, 3.35]}, "guest_Voronoi_volume_A3": 20.1, "largest_move_of_the_host_A": 0.18, "guest_Bader_charge_e": 1.45, "segregation_energy_eV": -1.27}}, {"form": "in place of Mo, 2.6 Å from the plane", "such_places_per_nm2": 4.75, "r²SCAN": {"site_without_the_guest": {"neighbours": "14 Mo at a mean 2.93 Å", "Voronoi_volume_A3": 16.1}, "guest_to_neighbours_A": {"Mo": [2.73, 2.73, 2.77, 2.82, 2.82, 2.85, 2.85, 2.94, 3.07, 3.07, 3.2, 3.2, 3.21, 3.28]}, "guest_Voronoi_volume_A3": 17.0, "largest_move_of_the_host_A": 0.09, "guest_Bader_charge_e": 1.23, "segregation_energy_eV": -0.05}}, {"form": "in place of Mo, 2.1 Å from the plane", "such_places_per_nm2": 4.75, "r²SCAN": {"site_without_the_guest": {"neighbours": "13 Mo at a mean 2.90 Å", "Voronoi_volume_A3": 16.2}, "guest_to_neighbours_A": {"Mo": [2.64, 2.69, 2.84, 2.86, 2.86, 2.9, 3.05, 3.05, 3.13, 3.13, 3.19, 3.19]}, "guest_Voronoi_volume_A3": 18.0, "largest_move_of_the_host_A": 0.32, "guest_Bader_charge_e": 1.19, "segregation_energy_eV": -0.04}}, {"form": "in place of Mo, 2.9 Å from the plane", "such_places_per_nm2": 4.75, "r²SCAN": {"site_without_the_guest": {"neighbours": "14 Mo at a mean 2.91 Å", "Voronoi_volume_A3": 15.7}, "guest_to_neighbours_A": {"Mo": [2.73, 2.73, 2.76, 2.82, 2.82, 2.85, 2.86, 2.93, 3.07, 3.08, 3.2, 3.2, 3.2, 3.3]}, "guest_Voronoi_volume_A3": 17.0, "largest_move_of_the_host_A": 0.48, "guest_Bader_charge_e": 1.23, "segregation_energy_eV": -0.02}}, {"form": "on a site of Mo, whose atom it has pushed into a hole, 0.3 Å from the plane", "such_places_per_nm2": 4.75, "r²SCAN": {"site_without_the_guest": {"neighbours": "12 Mo at a mean 3.05 Å", "Voronoi_volume_A3": 19.3}, "guest_to_neighbours_A": {"Mo": [2.85, 3.08, 3.1, 3.13, 3.13, 3.14, 3.14, 3.14, 3.14, 3.22, 3.22, 3.25, 3.25, 3.35, 3.35, 3.37, 3.38]}, "guest_Voronoi_volume_A3": 20.5, "largest_move_of_the_host_but_for_the_pushed_atom_A": 1.22, "guest_Bader_charge_e": 1.52, "segregation_energy_eV": 0.02}}, {"form": "in place of Mo, 1.9 Å from the plane", "such_places_per_nm2": 4.75, "r²SCAN": {"site_without_the_guest": {"neighbours": "9 Mo at a mean 2.82 Å", "Voronoi_volume_A3": 16.7}, "guest_to_neighbours_A": {"Mo": [2.6, 2.71, 2.82, 2.86, 2.86, 2.91, 3.1, 3.11, 3.12, 3.12, 3.21, 3.21]}, "guest_Voronoi_volume_A3": 18.1, "largest_move_of_the_host_A": 0.2, "guest_Bader_charge_e": 1.18, "segregation_energy_eV": 0.02}}, {"form": "in place of Mo, on the plane (the tightest site)", "such_places_per_nm2": 4.75, "r²SCAN": {"site_without_the_guest": {"neighbours": "11 Mo at a mean 2.78 Å", "Voronoi_volume_A3": 15.1}, "guest_to_neighbours_A": {"Mo": [2.61, 2.66, 2.74, 2.74, 2.75, 2.75, 2.84, 3.01, 3.02, 3.04, 3.05]}, "guest_Voronoi_volume_A3": 16.4, "largest_move_of_the_host_A": 0.15, "guest_Bader_charge_e": 0.85, "segregation_energy_eV": 0.81}}], "lowest_form": {"segregation_energy_eV": {"r²SCAN": -1.27, "PBEsol": -1.21, "RPBE": -1.23}, "agreement": "The methods agree on the sign. In r²SCAN, PBEsol and RPBE the boundary binds the guest. They span 0.06 eV, or 5% of the largest."}, "cohesion": {"method": "The cell is parted at the weakest cut that was found for the clean boundary (others may be as weak) by 13 Å of vacuum, with a dipole correction, and relaxed. The change in the work of separation is the guest's energy on the faces less that in its lowest form at the boundary (Rice and Wang's measure), so a positive one strengthens it and a negative one embrittles it. This is ideal brittle parting, with no plasticity, and it matters only as far as the guest gathers there. r²SCAN relaxed 3 of the potential's forms on the faces.", "lab_check": "This sort passed its lab check, of the sign of a guest's effect on cohesion in metals. Most of those measurements are loose, and the size of the change is unchecked.", "with_the_guest_in_its_lowest_form_on_or_just_under_either_face": {"form": "in place of Mo, 0.3 Å beneath the outermost plane of a face, though open to the vacuum", "r²SCAN": {"site_without_the_guest": {"neighbours": "8 Mo at a mean 2.81 Å"}, "guest_off_that_site_A": 0.32, "guest_to_neighbours_A": {"Mo": [2.84, 2.85, 2.85, 2.87, 2.87, 3.17, 3.17, 3.2, 3.2, 3.3]}, "largest_move_of_the_host_A": 0.33, "guest_Bader_charge_e": 1.11, "change_in_work_function_eV": -0.01, "segregation_energy_eV": -0.79}, "change_in_work_of_separation_eV_per_guest": {"r²SCAN": 0.47, "PBEsol": 0.37, "RPBE": 0.46}, "at_this_coverage": {"r²SCAN": {"J_m2": 0.09, "percent_of_the_clean_work": 1.9}}, "agreement": "The methods agree on the sign. In r²SCAN, PBEsol and RPBE it raises the work of separation of the boundary. They span 0.10 eV, or 21% of the largest."}, "with_the_guest_left_where_that_cut_finds_it": "the same form"}, "structure": {"about": "The lowest form at the boundary, relaxed in r²SCAN, in Å, from the guest outwards. The boundary is normal to z.", "cell": [[8.912, 0.0, 0.0], [0.0, 9.452, 0.0], [0.0, 0.0, 27.294]], "atoms": "Hf 0.00 0.00 0.00; Mo 0.00 -2.80 -0.03; Mo 0.00 2.64 1.38; Mo 0.00 2.73 -1.37; Mo -2.26 0.47 2.02; Mo 2.26 0.47 2.02; Mo -2.26 0.54 -2.04; Mo 2.26 0.54 -2.04; Mo -2.24 2.13 -0.01; Mo 2.25 2.13 -0.01; Mo 0.00 -1.50 -2.76; Mo 0.00 -1.58 2.75; Mo -2.22 -2.05 -1.38; Mo 2.22 -2.05 -1.38; Mo 2.21 -2.12 1.36; Mo -2.21 -2.12 1.36; Mo 0.00 1.01 3.45; Mo 0.00 1.11 -3.45; Mo 4.45 -0.01 0.12; Mo 0.00 -4.21 -2.10; Mo 2.23 3.14 2.78; Mo -2.24 3.14 2.78; Mo 0.00 -4.29 2.05; Mo -2.23 3.23 -2.76; Mo 2.23 3.23 -2.76; Mo -2.23 -0.96 -4.25; Mo 2.23 -0.96 -4.25; Mo -2.23 -1.05 4.26; Mo 2.23 -1.05 4.26; Mo -4.45 -2.64 -0.03; Mo 2.27 4.73 0.24; Mo -2.28 -4.73 0.24; Mo 4.46 2.64 1.38; Mo -4.45 2.74 -1.37; Mo -4.45 -1.51 -2.76; Mo 4.46 -1.59 2.76; Mo -2.23 -3.62 -3.49; Mo 2.23 -3.62 -3.49; Mo 2.23 -3.71 3.47; Mo -2.23 -3.71 3.47; Mo 0.00 3.67 4.27; Mo -2.22 1.55 4.97; Mo 2.22 1.55 4.97; Mo -2.23 1.65 -4.97; Mo 2.23 1.65 -4.97; Mo 0.00 3.76 -4.27; Mo 4.46 1.01 3.46; Mo 0.00 -0.45 -5.73; Mo 0.00 -0.55 5.72; Mo -4.46 1.11 -3.46; Mo 0.00 -3.07 -4.98; Mo 0.00 -3.17 4.96; Mo -4.45 -4.18 -2.05; Mo 4.45 -4.27 2.01; Mo 0.00 2.06 6.43; Mo 0.00 2.16 -6.43; Mo 4.46 3.67 4.27; Mo -4.46 3.77 -4.26; Mo -4.46 -0.55 5.72; Mo 4.46 -0.45 -5.73; Mo -2.23 -2.56 -6.44; Mo 2.23 -2.56 -6.44; Mo 2.23 -2.66 6.43; Mo -2.23 -2.66 6.43; Mo 4.46 -3.07 -4.98; Mo 4.46 -3.18 4.96; Mo -2.23 4.18 5.73; Mo 2.23 4.18 5.73; Mo -2.23 4.27 -5.73; Mo 2.23 4.28 -5.73; Mo -2.23 0.08 -7.22; Mo 2.23 0.08 -7.22; Mo -2.23 -0.02 7.23; Mo 2.23 -0.02 7.23; Mo 4.46 2.06 6.43; Mo -4.46 2.16 -6.43; Mo 0.00 -2.03 -7.94; Mo 0.00 -2.13 7.93; Mo 0.00 -4.65 -7.23; Mo 0.00 4.71 7.23; Mo 2.23 2.59 7.94; Mo -2.23 2.59 7.94; Mo -2.23 2.70 -7.94; Mo 2.23 2.70 -7.94; Mo 0.00 0.49 8.69; Mo 0.00 0.60 -8.70; Mo -4.45 -2.03 -7.94; Mo -4.46 -2.13 7.93; Mo -4.46 -4.64 -7.23; Mo -4.46 4.71 7.23; Mo -4.46 0.49 8.69; Mo -2.23 -1.52 -9.40; Mo 2.23 -1.52 -9.40; Mo -4.46 0.60 -8.70; Mo -2.23 -1.63 9.40; Mo 2.23 -1.63 9.40; Mo -2.23 -4.13 -8.70; Mo 2.23 -4.13 -8.70; Mo 0.00 3.10 9.40; Mo -2.23 -4.23 8.69; Mo 2.23 -4.23 8.69; Mo 0.00 3.20 -9.40; Mo -2.23 1.03 10.19; Mo 2.23 1.03 10.19; Mo -2.23 1.13 -10.19; Mo 2.23 1.13 -10.19; Mo 0.00 -3.59 -10.20; Mo 0.00 -3.70 10.19; Mo 4.46 3.10 9.40; Mo -4.46 3.20 -9.40; Mo 0.00 -0.99 -10.89; Mo 0.00 -1.09 10.90; Mo -4.45 -3.59 -10.19; Mo -2.23 3.63 10.90; Mo 2.23 3.63 10.90; Mo 0.00 1.60 11.61; Mo -4.46 -3.70 10.19; Mo -2.23 3.73 -10.89; Mo 2.23 3.73 -10.89; Mo 0.00 1.70 -11.66; Mo -4.45 -0.99 -10.89; Mo -4.46 -1.09 10.90; Mo -2.23 -3.12 11.61; Mo 2.23 -3.12 11.61; Mo 2.23 -3.03 -11.66; Mo -2.23 -3.03 -11.66; Mo 2.23 -0.46 -12.28; Mo -2.23 -0.46 -12.28; Mo 2.23 -0.57 12.28; Mo -2.23 -0.57 12.28; Mo -4.46 1.60 11.61; Mo -4.46 1.70 -11.66; Mo 0.00 4.15 12.28; Mo 0.00 4.27 -12.28; Mo 0.00 0.05 13.63; Mo 0.00 -2.58 -13.44; Mo -4.46 4.15 12.28; Mo -4.46 4.27 -12.28; Mo -2.23 2.14 -13.44; Mo 2.23 2.14 -13.44; Mo -4.46 0.05 13.63; Mo -4.46 -2.58 -13.44; Mo -2.23 -4.68 13.63; Mo 2.23 -4.68 13.63"}, "run_times": ["relaxations with the learned potential PET-MAD, which propose the guest's sites, 3 runs (128 to 144 atoms): 90 to 219 s each on 16 vCPUs (AMD EPYC, Intel Xeon).", "r²SCAN relaxation, 15 runs (128 to 145 atoms): 177 to 3,240 s each on 8 vCPUs (AMD EPYC, Intel Xeon).", "r²SCAN single point, with a search for lower electronic states, in the DFT code (128 atoms): 340 s on 16 vCPUs (AMD EPYC).", "r²SCAN single point, with a search for lower electronic states, in the DFT code, 10 runs (128 to 145 atoms): 34 to 100 s each on one H100.", "PBEsol stresses of the perfect crystal, for its lattice, in the DFT code (1 atoms): 5 s on 16 vCPUs (AMD EPYC).", "PBEsol single point, with a search for lower electronic states, in the DFT code, 4 runs (128 to 144 atoms): 22 to 32 s each on one H100.", "PBEsol single point, with a search for lower electronic states, in the DFT code, 2 runs (128 to 144 atoms): 144 to 545 s each on 16 vCPUs (AMD EPYC).", "RPBE stresses of the perfect crystal, for its lattice, in the DFT code (1 atoms): 4 s on 16 vCPUs (AMD EPYC).", "RPBE single point, with a search for lower electronic states, in the DFT code, 3 runs (128 to 144 atoms): 16 to 36 s each on one H100.", "RPBE single point, with a search for lower electronic states, in the DFT code, 2 runs (128 to 144 atoms): 100 to 686 s each on 16 vCPUs (AMD EPYC).", "r²SCAN single point, with a search for lower electronic states, in the DFT code (144 atoms): 48 s on one H200.", "RPBE single point, with a search for lower electronic states, in the DFT code (144 atoms): 27 s on one H200.", "r²SCAN relaxation (144 atoms): 19 s on one H200.", "r²SCAN relaxation, 4 runs (144 to 145 atoms): 21 to 23 s each on one H100."]}